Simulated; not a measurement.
{"formula": "Sc4NiAl12", "space_group": "Im-3m", "property": "plasma frequency and Fermi velocity", "method": {"name": "r²SCAN", "program": "The DFT code and BoltzTraP2 26.3.1", "known_error": "In our tests on 28 metals, its plasma frequencies missed the measured ones by 13% in the median and were mostly too high, most of all in the magnets Fe and FeSn, at 1.7 and 2.6 times the measured."}, "notes": ["BoltzTraP2 interpolated the bands from 1330 irreducible k-points. The sums over the Fermi surface are at 300 K, without spin–orbit coupling. The plasma frequency is Drude's, unscreened. All electrons are taken to have one mean free path λ, which isn't calculated. Correlations that make electrons heavier are left out."], "values": {"plasma_frequency_eV": 3.04, "rms_fermi_velocity_1e5_m_per_s": 4.1, "resistivity_times_mean_free_path_1e-16_ohm_m2": 23.9}, "structure": {"cell": {"a": 8.296}, "sites": [["Sc", "8c", 0.25, 0.25, 0.25], ["Ni", "2a", 0, 0, 0], ["Al", "12d", 0.25, 0, 0.5], ["Al", "12e", 0.2806, 0, 0]], "relaxed_in": "r²SCAN", "starting_structure": "a guess, made by putting other elements into a known structure and scaling its cell"}, "ground_state": {"method": "r²SCAN", "program": "dft", "energy_above_hull_meV_per_atom": 27, "magnetic_order": "none"}, "notes_on_the_results": {"notes": ["On their own k-mesh, these sums have 0.35 states per eV and atom at the Fermi level."]}, "run_times": {"this_property": ["r²SCAN single point with band energies (17 atoms, 6×6×6 k-mesh, bands at 20 k-points): 11 s on 4 vCPUs (AMD EPYC).", "r²SCAN single point with band energies, 10 runs (17 atoms, 6×6×6 k-mesh): from 7 s (bands at 35 k-points) to 37 s (bands at 1,330 k-points) on 16 vCPUs (AMD EPYC), summing to 2.8 min.", "BoltzTraP2, band interpolation and Boltzmann transport, 6 runs (17 atoms, 6 bands): from 4 s (20 irreducible k-points) to 27 s (1,330 irreducible k-points) on 4 vCPUs (AMD EPYC), summing to 52 s.", "Together these used 50 vCPU-minutes."]}}